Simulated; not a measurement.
{"formula": "V7Rh6", "space_group": "R-3m", "property": "orbital make-up of the electronic states", "method": {"name": "r²SCAN, with Löwdin's projections of the states", "program": "our DFT code", "known_error": "In our tests on 61 crystals, our DFT code and VASP agreed within 0.05 eV on a centre and 1 point on a share nine times in ten, but another choice of orbitals often changes a share by 10 to 60% of itself, and typically moves a centre by 0.1 eV, or by 0.3 for an early metal's d and 0.7 for a metal's p."}, "notes": ["Our DFT code projects the states on free atoms' orbitals, made orthogonal by Löwdin's method, and our own script averages over energy, so counts and shares are approximate.", "A shell's centre is the mean energy of the middle 80% of its filled states, over all its element's atoms, and its marks are the means around their 10% and 90% points. Its count includes its share of the bonds, so a formally empty shell has one too.", "Energies are from the Fermi level, and states are counted down to −12 eV, or −17 for V 3d. A shell may have gaps between its marks, so its centre is a mean and needn't be a level. Weight in a distant band can pull a mark far out, and the centre too.", "Densities of states are of both spins, and are converged to about 5%, except beside narrow peaks and in dips. Those at the Fermi level are averaged over about 0.1 eV, so beside a steep edge they take in its tail.", "The rest of the states lies in shells that aren't named, such as most elements' outer s, or in no orbital, as between the atoms. Most metals' empty p shells aren't projected on, so their neighbours' counts and shares take in part of that weight.", "The remaining notes are on the crystal's structure and ground state.", "r²SCAN can give a metal moments that are too large, or that the real one lacks, and can choose the wrong order.", "r²SCAN's large moments on V made several metals' volumes over 5% too large in our tests."], "caution": "The crystal's structure or ground state is in some doubt; see the notes after the results.", "values": {"filled_shells": {"V 3d": {"electrons_per_atom": 3.8, "centre_eV": -1.9, "lower_mark_eV": -4.4, "upper_mark_eV": -0.4}, "Rh 4d": {"electrons_per_atom": 8.2, "centre_eV": -3.48, "lower_mark_eV": -5.4, "upper_mark_eV": -1.2}}, "states_at_the_fermi_level_per_eV_per_atom": 0.78, "mean_states_per_eV_per_atom_in_ranges_from_the_fermi_level": {"−1.5 to 0 eV": 1.05, "−0.3 to 0 eV": 0.89, "0 to 0.3 eV": 0.85, "0 to 1.5 eV": 1.28}, "shares_at_the_fermi_level_percent": {"V 3d": 66, "Rh 4d": 23, "the rest": 11}, "states_at_the_fermi_level_per_eV_per_atom_of_its_element": {"V 3d": 0.95, "Rh 4d": 0.39}}, "structure": {"cell": {"a": 5.092, "c": 24.58}, "sites": [["V", "3a", 0, 0, 0], ["V", "6c", 0, 0, 0.1646], ["V", "6c", 0, 0, 0.3541], ["V", "6c", 0, 0, 0.4569], ["Rh", "18h", 0.1639, 0.8361, 0.7455]], "relaxed_in": "r²SCAN", "starting_structure": "a guess, made by putting other elements into a known structure and scaling its cell"}, "ground_state": {"method": "r²SCAN", "program": "our DFT code", "energy_above_hull_meV_per_atom": 197, "magnetic_order": "antiferromagnetic"}, "notes_on_the_results": {"notes": ["Within 1.5 eV of the Fermi level the density of states, per eV and atom and averaged over about 0.1 eV, is highest (1.73) at +1.45 eV. Within 1.5 eV of the Fermi level it is lowest (0.78) at the Fermi level.", "The remaining notes are on the crystal's structure and ground state.", "In its magnetic order, a distortion shifts atoms by up to 0.02 Å, which is averaged out in the structure that is given."]}, "run_times": {"this_property": ["Our DFT code, r²SCAN single point with density of states (26 atoms, 175 k-points, 832-point k-mesh for the density of states, spin-polarised): 6.3 min on 16 vCPUs (AMD EPYC)."]}}